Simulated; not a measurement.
{"series": "Adsorption of the hydrides of C, N, O and F on Mo(110), with half a layer of O in threefold hollows (2×1)", "what_changes": "the element", "about": "These values are gathered from the members' own records, and the series may have further members that aren't given here. A pair of members is compared in the methods that have both. The methods disagree on it if two put it in opposite orders, each by more than any stated margin, and it's otherwise too close to tell if one is within that margin. Signs are counted likewise. A percentage is null where the mean size is within the margin. Agreement between methods doesn't show that they're right.", "quantities": [{"quantity": "adsorption energy, in eV", "methods_and_checks": ["Plane-wave PAW DFT, with one adsorbate in a periodic slab's cell. A learned potential proposed the poses, r²SCAN+rVV10 relaxed the best, and the other functionals took its lowest structure, which they relaxed again on metals and left as it was elsewhere, so another form may be lower in them. Each value is for the lowest structure found in which the adsorbate stays whole, counted from the clean slab and the free adsorbate, and is negative for binding. A member that reacted in every start, or in effect in its lowest structure, is missing. Reactions weren't searched for and no barrier was calculated, so a member with no remark on a lower product may be only metastable too. Members can also differ in their cell, as each one's coverage shows, and unlike surfaces in their slab's thickness and in how fully they're ended."], "members": [{"member": "CH4", "note": "0.9 per nm²; no bond to the surface; its class is unchecked against measurements", "r²SCAN+rVV10": -0.21, "rev-vdW-DF2": -0.16, "vdW-DF2": -0.17}, {"member": "NH3", "note": "0.9 per nm²; N bonded to the surface's Mo at 2.30 Å; its class is unchecked against measurements", "r²SCAN+rVV10": -1.19, "rev-vdW-DF2": -1.1, "vdW-DF2": -0.89, "RPBE": -0.57}, {"member": "H2O", "note": "0.9 per nm²; O bonded to the surface's Mo at 2.32 Å; its class is unchecked against measurements", "r²SCAN+rVV10": -0.78, "rev-vdW-DF2": -0.67, "vdW-DF2": -0.55, "RPBE": -0.23}, {"member": "HF", "note": "0.9 per nm²; F bonded to the surface's Mo at 2.39 Å, hydrogen-bonded; the search also met a lower product of a reaction, at -1.61 eV in r²SCAN+rVV10; its class is unchecked against measurements", "r²SCAN+rVV10": -0.51, "rev-vdW-DF2": -0.4, "vdW-DF2": -0.36, "RPBE": -0.16}], "agreement": {"margin": 0.05, "all methods": {"on_each_member's_sign": {"agree": 4, "disagree": 0}, "on_each_pair's_order": {"agree": 6, "disagree": 0}}, "rev-vdW-DF2 against r²SCAN+rVV10": {"on_each_member's_sign": {"agree": 4, "disagree": 0}, "on_each_pair's_order": {"agree": 6, "disagree": 0}, "mean_difference": 0.09, "mean_absolute_difference_as_percent_of_the_mean_size": 13.4, "mean_absolute_difference_in_changes_between_members_as_percent_of_their_mean_size": 6.2}, "vdW-DF2 against r²SCAN+rVV10": {"on_each_member's_sign": {"agree": 4, "disagree": 0}, "on_each_pair's_order": {"agree": 6, "disagree": 0}, "mean_difference": 0.18, "mean_absolute_difference_as_percent_of_the_mean_size": 26.8, "mean_absolute_difference_in_changes_between_members_as_percent_of_their_mean_size": 26.8}, "RPBE against r²SCAN+rVV10": {"on_each_member's_sign": {"agree": 3, "disagree": 0}, "on_each_pair's_order": {"agree": 3, "disagree": 0}, "mean_difference": 0.507, "mean_absolute_difference_as_percent_of_the_mean_size": 61.3, "mean_absolute_difference_in_changes_between_members_as_percent_of_their_mean_size": 39.7}}}]}